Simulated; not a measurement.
{"subject": "a clean grain boundary", "material": "IrAl (CsCl type)", "boundary": "Σ57 (227)[1-10] symmetric tilt boundary", "method": "Plane-wave PAW DFT in our DFT code, at 0 K, without vibrations or spin–orbit coupling. The cell is a periodic bicrystal of 128 atoms, with two equivalent boundaries about 13 Å apart. r²SCAN relaxed its atoms (to 0.01 eV/Å, from a shaken start in place of the program's test for saddles) and its third vector, with the other two held at r²SCAN's bulk lattice. The boundary's energy is the bicrystal's excess over the perfect crystal, on the same k-points in the plane. The work of separation is the energy to part one boundary into two faces in the same repeat, so it has no plastic work and no larger reconstruction. The faces are as the cut leaves them, and may keep part of the boundary. r²SCAN relaxed the faces on a coarser mesh, and their energy is on the bicrystal's. The values in PBEsol and RPBE are single points on r²SCAN's structures, scaled evenly to each method's own bulk volume. The bicrystal's mesh has 56 k-points, a Gaussian smearing of 0.15 eV is extrapolated to none, and the smooth cutoff's middle is 570 eV in r²SCAN, 450 eV in PBEsol and 450 eV in RPBE. The search for lower electronic states was on for these energies.", "search": "Potentials only proposed the structures. 1,384 trials, many with annealing, varied the grains' slide and the boundary's number of atoms, in one coincidence cell alone, at the crystal's own composition. Most ran on the learned potential NEP89, and the learned potential PET-MAD ranked the best. The first two searches, which were independent, ended on the same energy. r²SCAN relaxed 3 candidates, and this is the lowest that ended soundly, or the simplest within 0.003 J/m² plus 0.7% of it. The cut is the weakest that the potential found among 98 flat and wavy ones, with the two weakest compared in r²SCAN.", "lab_check": "Our energies of conducting compounds' boundaries have no lab check, as we found no usable measurement.", "our_tests": "These are of samples from all our crystals. Of 62 boundaries searched again, about three times as long and from other seeds, 4 fell by 3 to 5% in energy and no other by over 1%. In 30, grains 1.7 times as thick changed the energy by 1.3% on average (at most 6.5%), and the excess volume by 0.03 Å (10% of its mean). Relaxing 13 again, with no symmetry and the program's own tolerances and test for saddles, left 12 within 0.5%, while one grain of the other transformed. On six, VASP's r²SCAN was within 3% of our DFT code's in the work of separation, and in the energy within 4%, or 0.003 J/m² for a twin of 0.02.", "doubts": ["Its work of separation is an upper bound, as a larger repeat or a further search may find a weaker cut."], "geometry": {"relation": "The upper grain is the lower one turned by 180° about the boundary's normal.", "disorientation_deg": 44.0, "lower_grain's_directions": {"x": "[1-10]", "y": "[77-4]"}, "r²SCAN_lattice_constants_A": [2.994, 2.994, 2.994], "in_series": ["symmetric tilt about [1-10], at 44.0° (the tilt angle, which is 0° on (001))"]}, "boundary_energy_J_m2": {"r²SCAN": 1.495, "PBEsol": 1.464, "RPBE": 1.268}, "work_of_separation_J_m2": {"r²SCAN": 3.79, "PBEsol": 3.99, "RPBE": 3.15}, "agreement": "The methods agree on the sign of the boundary's energy, and span 15% of r²SCAN's value. The methods agree on the sign of the work of separation, and span 22% of r²SCAN's value.", "r²SCAN_form": {"about": "A bond joins unlike atoms within 3.24 Å, so any between like atoms go uncounted. An atom is disturbed if its nearest shells, of twelve or more atoms, lie, as a root mean square, over a tenth of the shortest bond from their places in either grain. A hole's radius is the distance from its middle to the nearest nucleus. Counts are for one boundary.", "excess_volume_A3_per_A2": 0.54, "repeat_in_coincidence_cells": 1, "repeat's_area_A2": 67.7, "the_boundary's_plane_is": "no mirror or glide plane", "disturbed_atoms_per_nm2": 37.0, "net_bonds_missing_per_nm2": 19.2, "bonds_cut_in_separation_per_nm2": 23.6, "shortest_distances_A": {"bicrystal": {"Al–Al": 2.64, "Al–Ir": 2.41, "Ir–Ir": 2.59}, "bulk": {"Al–Al": 2.99, "Al–Ir": 2.59, "Ir–Ir": 2.99}}, "roomiest_hole's_radius_A": {"bicrystal": 2.19, "bulk": 1.67}}, "r²SCAN_sites": {"about": "The 12 most disturbed of the boundary's unlike sites, and then the bulk's.", "columns": ["element", "height_over_the_boundary_A", "in_each_repeat", "bonds", "shortest_bond_A", "mean_bond_A", "voronoi_volume_A3", "bader_charge_e"], "rows": [["Al", 0.08, 1, 7, 2.47, 2.58, 14.6, 2.19], ["Ir", 0.08, 1, 7, 2.44, 2.51, 13.5, -3.39], ["Al", 0.11, 1, 7, 2.41, 2.52, 12.9, 2.25], ["Ir", 0.1, 1, 8, 2.54, 2.67, 15.0, -2.69], ["Ir", 0.58, 1, 5, 2.56, 2.63, 17.0, -1.52], ["Al", -0.12, 1, 8, 2.47, 2.85, 16.7, 2.12], ["Al", 0.77, 1, 5, 2.55, 2.63, 17.6, 2.11], ["Al", -1.32, 1, 7, 2.57, 2.68, 16.3, 2.1], ["Ir", -1.24, 1, 6, 2.5, 2.57, 15.3, -2.12], ["Ir", -2.12, 1, 6, 2.47, 2.54, 15.4, -2.3], ["Ir", 1.39, 1, 7, 2.47, 2.57, 13.5, -2.31], ["Al", -1.24, 1, 6, 2.53, 2.57, 14.7, 2.22], ["Ir", "bulk", null, 8, 2.59, 2.59, 13.4, -2.33], ["Al", "bulk", null, 8, 2.59, 2.59, 13.4, 2.33]]}, "r²SCAN_other_forms": [{"repeat_in_coincidence_cells": 1, "boundary_energy_J_m2": 1.592, "excess_volume_A3_per_A2": 0.52}, {"repeat_in_coincidence_cells": 1, "boundary_energy_J_m2": 1.599, "excess_volume_A3_per_A2": 0.51}], "r²SCAN_structure": {"about": "The relaxed bicrystal, in Cartesian Å. One boundary lies at z = 13.23, and the other at about 0.", "cell": [[4.234, 0.0, 0.0], [-2.117, 15.981, 0.0], [0.0, 0.0, 26.459]], "atoms": ["Al 1.06 4.02 0.08", "Ir 1.06 15.22 0.08", "Ir -1.06 8.41 0.10", "Al -1.06 10.95 0.11", "Ir 1.06 1.49 0.58", "Al 3.18 5.96 0.77", "Ir 1.06 10.38 1.39", "Al -1.06 14.79 1.40", "Ir 3.18 3.44 1.45", "Al 1.06 7.83 1.57", "Al 3.18 0.88 1.97", "Ir -1.06 12.33 2.12", "Ir 1.06 5.37 2.27", "Al -1.06 9.76 2.63", "Al 1.06 2.78 2.79", "Ir 1.06 14.27 2.80", "Ir 3.18 7.27 3.08", "Al 1.06 11.78 3.43", "Ir 1.06 0.27 3.50", "Al 3.18 4.74 3.64", "Ir 1.06 9.20 4.01", "Al -1.06 13.73 4.19", "Ir 3.18 2.22 4.22", "Al 1.06 6.70 4.48", "Ir -1.06 11.16 4.86", "Al 1.06 15.66 4.87", "Ir 1.06 4.16 5.07", "Al -1.06 8.64 5.36", "Ir 1.06 13.13 5.58", "Al 1.06 1.64 5.64", "Ir 3.18 6.13 5.86", "Al 1.06 10.59 6.21", "Ir -1.06 15.09 6.33", "Al 3.18 3.58 6.42", "Ir 1.06 8.07 6.73", "Al -1.06 12.56 7.01", "Ir 3.18 1.06 7.01", "Al 1.06 5.55 7.26", "Ir -1.06 10.02 7.61", "Al 1.06 14.50 7.74", "Ir 1.06 3.00 7.82", "Al 3.18 7.52 8.15", "Ir 1.06 11.99 8.36", "Al 1.06 0.47 8.49", "Ir 3.18 4.96 8.58", "Al 1.06 9.44 9.00", "Ir -1.06 13.93 9.16", "Al 3.18 2.38 9.19", "Ir 1.06 6.92 9.45", "Ir 1.06 15.87 9.84", "Al -1.06 11.41 9.87", "Al 1.06 4.35 9.98", "Ir -1.06 8.87 10.39", "Ir 1.06 1.84 10.61", "Al 1.06 13.42 10.69", "Al 3.18 6.38 10.84", "Ir 1.06 10.84 11.11", "Ir 3.18 3.75 11.29", "Al -1.06 15.24 11.38", "Al 1.06 8.39 11.91", "Al 3.18 1.23 11.99", "Ir -1.06 12.82 11.99", "Ir 1.06 5.71 12.03", "Al 1.06 3.22 13.10", "Al 1.06 11.97 13.31", "Ir 1.06 0.76 13.31", "Ir 3.18 7.57 13.33", "Al 3.18 5.03 13.34", "Ir 1.06 14.49 13.81", "Al -1.06 10.03 14.00", "Ir 1.06 5.60 14.62", "Al 3.18 1.20 14.63", "Ir -1.06 12.55 14.68", "Al 1.06 8.15 14.80", "Al -1.06 15.10 15.20", "Ir 3.18 3.65 15.35", "Ir 1.06 10.61 15.50", "Al 3.18 6.22 15.86", "Al 1.06 13.20 16.02", "Ir 1.06 1.71 16.03", "Ir -1.06 8.71 16.31", "Al 1.06 4.20 16.66", "Ir 1.06 15.71 16.73", "Al -1.06 11.24 16.87", "Ir 1.06 6.78 17.24", "Al 3.18 2.26 17.42", "Ir -1.06 13.76 17.45", "Al 1.06 9.28 17.71", "Ir 3.18 4.82 18.09", "Al 1.06 0.32 18.10", "Ir 1.06 11.82 18.30", "Al 3.18 7.34 18.59", "Ir 1.06 2.85 18.81", "Al 1.06 14.34 18.87", "Ir -1.06 9.86 19.09", "Al 1.06 5.39 19.44", "Ir 3.18 0.89 19.56", "Al -1.06 12.40 19.65", "Ir 1.06 7.91 19.96", "Al 3.18 3.42 20.24", "Ir -1.06 14.92 20.24", "Al 1.06 10.43 20.49", "Ir 3.18 5.96 20.84", "Al 1.06 1.49 20.96", "Ir 1.06 12.98 21.05", "Al -1.06 8.46 21.38", "Ir 1.06 3.99 21.59", "Al 1.06 15.51 21.72", "Ir -1.06 11.02 21.81", "Al 1.06 6.54 22.23", "Ir 3.18 2.05 22.39", "Al -1.06 13.60 22.42", "Ir 1.06 9.06 22.68", "Ir 1.06 0.11 23.07", "Al 3.18 4.57 23.10", "Al 1.06 11.64 23.20", "Ir 3.18 7.11 23.62", "Ir 1.06 14.14 23.84", "Al 1.06 2.56 23.92", "Al -1.06 9.60 24.07", "Ir 1.06 5.14 24.34", "Ir -1.06 12.23 24.52", "Al 3.18 0.74 24.61", "Al 1.06 7.59 25.14", "Al -1.06 14.76 25.22", "Ir 3.18 3.16 25.22", "Ir 1.06 10.28 25.26", "Al 1.06 12.76 26.33"]}, "run_times": ["search for the boundary's low forms, on the learned potential NEP89 (in LAMMPS) and the learned potential PET-MAD, 2 runs: 611 to 1,372 s each on 16 vCPUs (AMD EPYC, Intel Xeon).", "r²SCAN relaxation of the bulk, in our DFT code (2 atoms): 16 s on 16 vCPUs (AMD EPYC).", "r²SCAN relaxation of one form of the boundary, with single points of it and of the perfect crystal, in our DFT code (128 atoms): 446 s on 16 vCPUs (AMD EPYC).", "r²SCAN relaxation of one form of the boundary, with single points of it and of the perfect crystal, in our DFT code, 2 runs (132 atoms): 391 to 488 s each on 32 vCPUs (AMD EPYC, Intel Xeon).", "r²SCAN single points of the bicrystal and the perfect crystal, in our DFT code, 3 runs (128 to 132 atoms): 1,327 to 1,982 s each on 32 vCPUs (AMD EPYC, Intel Xeon).", "search for the weakest cut, on the learned potential PET-MAD (128 atoms): 77 s on 16 vCPUs (AMD EPYC).", "r²SCAN relaxation and single point of the cleaved cell, in our DFT code, 2 runs (128 atoms): 962 to 1,329 s each on 32 vCPUs (AMD EPYC, Intel Xeon).", "PBEsol relaxation of the bulk, in our DFT code (2 atoms): 14 s on 16 vCPUs (AMD EPYC).", "PBEsol single points of the bicrystal and the perfect crystal, in our DFT code (66 atoms): 682 s on 16 vCPUs (AMD EPYC).", "PBEsol single point of the cleaved cell, in our DFT code (128 atoms): 564 s on 32 vCPUs (AMD EPYC).", "RPBE relaxation of the bulk, in our DFT code (2 atoms): 12 s on 16 vCPUs (AMD EPYC).", "RPBE single points of the bicrystal and the perfect crystal, in our DFT code (128 atoms): 523 s on 16 vCPUs (AMD EPYC).", "RPBE single point of the cleaved cell, in our DFT code (128 atoms): 586 s on 32 vCPUs (Intel Xeon)."]}